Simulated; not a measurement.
{"material": "amorphous Si₆₅Ta₁₃Y₁₂Al₁₀ oxide", "family": "silicate, aluminate and oxynitride glasses", "design": {"Al": 10, "Mg": 0, "Sr": 0, "La": 0, "Y": 12, "Sc": 0, "Ta": 13, "Ti": 0, "nitrogen": 0}, "nominal_atomic_percent": {"Si": 22.0, "Ta": 4.4, "Y": 4.06, "Al": 3.38, "O": 66.16}, "method": "One small cell of this glass, which a learned potential quenched from the melt. r²SCAN in the DFT code relaxed the atoms without spin, in a cell whose volume the potential had set, and HSE06 was run on the result. A gap lies between a cell's highest filled and lowest empty levels at Γ, so tail and defect states count. The formation energy is from the elements' crystals and O₂ and N₂ molecules, with no correction. The quench is many orders of magnitude faster than any real melt's, and the glass has no hydrogen or pores, so a deposited film may be denser or lighter. This composition may crystallise or unmix when it is really melted.", "check_against_measurements": "None of these values has been checked against measurements.", "atoms_in_the_cell": {"Al": 3, "O": 53, "Si": 17, "Ta": 4, "Y": 3}, "shows_crystalline_order": false, "formation_energy_ev_per_atom": -3.012, "r2scan_gap_ev": 4.172, "hse06_gap_ev": 5.362, "relaxation": {"converged": true, "steps": 11, "energy_change_ev": -0.182, "largest_force_left_ev_per_angstrom": 0.02}, "structure_from_the_learned_potential": {"cubic_cell_side_angstrom": 10.577, "positions_angstrom": {"Al": [[7.235, 7.445, 3.495], [6.694, 4.523, 9.535], [6.524, 3.727, 6.719]], "O": [[3.767, 8.826, 6.535], [9.985, 4.573, 1.332], [1.998, 2.647, 8.315], [4.773, 3.661, 6.254], [1.874, 4.345, 6.476], [5.982, 6.963, 4.696], [8.083, 3.514, 3.041], [0.058, 0.761, 0.878], [10.008, 1.94, 8.458], [0.541, 9.021, 1.952], [1.393, 2.569, 3.493], [1.199, 6.544, 1.35], [5.161, 8.299, 8.748], [0.513, 5.313, 4.393], [7.382, 2.87, 5.463], [1.3, 8.283, 10.056], [6.017, 10.206, 5.423], [5.051, 10.183, 0.528], [0.581, 5.108, 9.673], [4.802, 9.899, 3.099], [5.405, 7.664, 1.832], [3.673, 2.421, 1.898], [4.381, 5.02, 1.757], [7.943, 0.669, 10.121], [6.941, 8.056, 6.961], [7.056, 3.33, 0.438], [4.038, 6.62, 10.401], [7.874, 6.114, 2.531], [9.922, 7.026, 8.548], [6.767, 1.173, 3.429], [9.997, 2.851, 5.262], [7.316, 9.162, 3.287], [3.691, 1.982, 4.432], [5.467, 5.529, 8.569], [4.28, 3.412, 10.145], [7.274, 5.322, 6.458], [2.045, 4.106, 0.919], [9.959, 4.503, 7.412], [5.596, 3.584, 3.756], [3.278, 6.57, 7.902], [10.386, 0.556, 3.594], [2.197, 0.372, 2.564], [1.344, 8.341, 7.449], [6.498, 5.729, 0.397], [2.353, 6.811, 5.507], [3.217, 4.638, 4.312], [10.05, 9.631, 8.866], [8.468, 5.043, 9.622], [1.118, 1.368, 5.945], [3.046, 8.566, 1.489], [8.426, 7.033, 4.939], [5.584, 0.331, 8.125], [6.483, 3.202, 8.364]], "Si": [[6.95, 2.686, 3.915], [7.084, 6.852, 5.896], [2.783, 1.793, 3.083], [0.389, 1.779, 4.529], [4.582, 6.845, 8.899], [9.815, 5.404, 8.771], [6.239, 10.235, 3.813], [1.575, 8.093, 1.075], [0.618, 0.034, 2.256], [1.929, 5.283, 5.107], [3.623, 3.774, 1.006], [0.82, 5.106, 0.717], [4.282, 3.492, 4.693], [0.369, 8.273, 8.732], [5.096, 6.274, 1.028], [4.573, 9.158, 1.65], [2.671, 7.681, 6.805]], "Ta": [[9.688, 0.658, 9.777], [8.089, 4.627, 1.396], [5.513, 9.407, 7.107], [0.594, 2.848, 7.144]], "Y": [[3.57, 4.08, 8.113], [9.107, 4.845, 4.86], [5.849, 1.381, 10.05]]}}, "structure_relaxed_by_dft": {"cubic_cell_side_angstrom": 10.577, "positions_angstrom": {"Al": [[7.319, 7.453, 3.535], [6.67, 4.5, 9.547], [6.558, 3.717, 6.708]], "O": [[3.749, 8.826, 6.519], [9.984, 4.583, 1.341], [2.012, 2.672, 8.365], [4.803, 3.662, 6.234], [1.885, 4.312, 6.468], [6.037, 6.978, 4.691], [8.076, 3.507, 3.0], [0.047, 0.737, 0.919], [10.019, 1.986, 8.556], [0.534, 9.022, 2.008], [1.391, 2.567, 3.578], [1.241, 6.54, 1.429], [5.132, 8.305, 8.715], [0.538, 5.291, 4.357], [7.385, 2.862, 5.424], [1.178, 8.228, 10.096], [5.995, 10.144, 5.374], [5.054, 10.219, 0.495], [0.539, 5.242, 9.706], [4.813, 9.882, 3.053], [5.361, 7.681, 1.761], [3.628, 2.459, 1.921], [4.314, 5.032, 1.751], [7.972, 0.635, 10.136], [6.949, 8.051, 6.962], [7.085, 3.307, 0.415], [4.029, 6.577, 10.367], [7.911, 6.128, 2.516], [9.833, 7.058, 8.489], [6.743, 1.159, 3.392], [10.012, 2.873, 5.317], [7.346, 9.155, 3.253], [3.707, 1.977, 4.441], [5.492, 5.524, 8.557], [4.301, 3.398, 10.151], [7.303, 5.317, 6.448], [2.014, 4.095, 0.841], [9.966, 4.524, 7.453], [5.606, 3.586, 3.723], [3.304, 6.548, 7.881], [10.396, 0.557, 3.66], [2.188, 0.394, 2.582], [1.344, 8.307, 7.481], [6.46, 5.678, 0.439], [2.328, 6.791, 5.517], [3.223, 4.63, 4.313], [10.063, 9.66, 8.85], [8.446, 5.068, 9.651], [1.121, 1.379, 6.034], [3.026, 8.629, 1.391], [8.474, 7.022, 4.958], [5.639, 0.311, 8.08], [6.486, 3.184, 8.361]], "Si": [[6.946, 2.672, 3.883], [7.121, 6.854, 5.894], [2.765, 1.812, 3.117], [0.389, 1.782, 4.608], [4.601, 6.844, 8.88], [9.779, 5.449, 8.785], [6.245, 10.206, 3.771], [1.542, 8.1, 1.099], [0.612, 0.035, 2.314], [1.931, 5.265, 5.099], [3.592, 3.776, 0.988], [0.814, 5.144, 0.73], [4.302, 3.49, 4.675], [0.322, 8.261, 8.725], [5.053, 6.273, 1.024], [4.561, 9.177, 1.601], [2.666, 7.669, 6.806]], "Ta": [[9.714, 0.648, 9.811], [8.081, 4.644, 1.368], [5.519, 9.378, 7.069], [0.61, 2.861, 7.212]], "Y": [[3.592, 4.102, 8.072], [9.126, 4.85, 4.827], [5.885, 1.346, 9.998]]}}, "run_times": ["a learned potential's quench at 7 K/ps in LAMMPS, 4 melts to a run, 4 runs (399 to 402 atoms): 3,354 to 4,315 s each on 4 vCPUs (AMD EPYC).", "a learned potential's quench of 6 small cells in LAMMPS (80 atoms): 338 s on 4 vCPUs (AMD EPYC).", "r²SCAN relaxation, 6 runs (77 to 83 atoms): 47 to 110 s each on 16 vCPUs (Intel Xeon).", "r²SCAN single point, 6 runs (77 to 83 atoms): 8 to 23 s each on 16 vCPUs (Intel Xeon).", "HSE06 single point, 6 runs (77 to 83 atoms): 16 to 28 s each on 16 vCPUs (Intel Xeon)."]}